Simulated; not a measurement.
{"formula": "FrY(CO3)2", "space_group": "C2/c", "property": "orbital make-up of the electronic states", "method": {"name": "r²SCAN, with Löwdin's projections of the states", "program": "our DFT code", "known_error": "In our tests on 61 crystals, our DFT code and VASP agreed within 0.05 eV on a centre and 1 point on a share nine times in ten, but another choice of orbitals often changes a share by 10 to 60% of itself, and typically moves a centre by 0.1 eV, or by 0.3 for an early metal's d and 0.7 for a metal's p."}, "notes": ["Our DFT code projects the states on free atoms' orbitals, made orthogonal by Löwdin's method, and our own script averages over energy, so counts and shares are approximate.", "A shell's centre is the mean energy of the middle 80% of its filled states, over all its element's atoms, and its marks are the means around their 10% and 90% points. Its count includes its share of the bonds, so a formally empty shell has one too.", "What a shell has below the lowest energy that is counted, as in the 2s bands of N, O and F, is left out, so its count can be short.", "Energies are from the valence-band top, and states are counted down to −12 eV. A shell may have gaps between its marks, so its centre is a mean and needn't be a level. Weight in a distant band can pull a mark far out, and the centre too.", "The shares of the highest filled and the lowest empty state are means over any states that are degenerate with them. Those within 0.3 eV can differ, since a flatter band nearby can outweigh that state.", "The rest of the states lies in shells that aren't named, such as most elements' outer s, or in no orbital, as between the atoms. Most metals' empty p shells aren't projected on, so their neighbours' counts and shares take in part of that weight.", "The d shell of Y is wide enough to take in part of the neighbours' states, so its weight in the filled states can be too high.", "The values leave out spin–orbit coupling.", "The remaining notes are on the crystal's structure and ground state.", "Nearly all the compounds of Fr from which the hull is built are copies of like elements' compounds, so a missing competing phase is likelier than usual.", "The gap in r²SCAN is typically 20 to 30% too narrow, by our tests."], "structure": {"cell": {"a": 9.121, "b": 9.204, "c": 7.478, "beta": 111.34}, "sites": [["Fr", "4e", 0, 0.0926, 0.25], ["Y", "4e", 0, 0.591, 0.25], ["C", "8f", 0.2167, 0.3674, 0.2298], ["O", "8f", 0.0843, 0.3784, 0.0838], ["O", "8f", 0.1789, 0.2259, 0.7627], ["O", "8f", 0.2335, 0.4571, 0.3676]], "relaxed_in": "r²SCAN", "starting_structure": "a guess, made by putting other elements into another crystal's structure, with its cell estimated from like compounds, by learned potentials and a fit to DFT's volumes"}, "values": {"filled_shells": {"Y 4d": {"electrons_per_atom": 1.1, "centre_eV": -3.94, "lower_mark_eV": -7.6, "upper_mark_eV": -0.9}, "C 2p": {"electrons_per_atom": 1.4, "centre_eV": -6.05, "lower_mark_eV": -6.7, "upper_mark_eV": -4.6}, "O 2p": {"electrons_per_atom": 4.8, "centre_eV": -3.04, "lower_mark_eV": -7.1, "upper_mark_eV": -0.6}}, "shares_within_0.3_eV_of_the_valence_band_top_percent": {"O 2p": 96, "Y 4d": 2, "the rest": 2}, "shares_within_0.3_eV_of_the_conduction_band_bottom_percent": {"Y 4d": 57, "C 2p": 30, "O 2p": 10, "the rest": 3}, "shares_of_the_highest_filled_state_percent": {"O 2p": 96, "Y 4d": 2, "the rest": 2}, "shares_of_the_lowest_empty_state_percent": {"Y 4d": 59, "C 2p": 31, "O 2p": 7, "the rest": 2}}, "ground_state": {"method": "r²SCAN", "program": "our DFT code", "energy_above_hull_meV_per_atom": 0, "magnetic_order": "none"}, "run_times": {"this_property": ["Our DFT code, r²SCAN single point with density of states (20 atoms, 4×4×4 k-mesh, 648-point k-mesh for the density of states): 55 s on 16 vCPUs (Intel Xeon)."]}}